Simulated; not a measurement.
{"series": "Ag clusters on bare α-Al₂O₃(0001)", "what_changes": "the number of atoms", "about": "These values are gathered from the members' own records, and the series may have further members that aren't given here. A pair of members is compared in the methods that have both. The methods disagree on it if two put it in opposite orders, each by more than any stated margin, and it's otherwise too close to tell if one is within that margin. Signs are counted likewise. A percentage is null where the mean size is within the margin. Agreement between methods doesn't show that they're right.", "quantities": [{"quantity": "heaped less flat, for the whole cluster (positive if flat is lower), in eV", "methods_and_checks": ["Slab DFT in our DFT code, on the lowest flat and heaped clusters that a search with learned potentials and DFT found. Each semilocal method relaxed those, and any hybrid's or VASP's values are single points. A positive binding is a gain. One that breaks or much stretches a bond of the slab counts as reacted, and is used only where no other was found, or where most clusters react. A cluster is heaped if an atom sits on top of others, or stands over 1.2 Å above one and clearly further from the slab, so an upright one counts. Any other is called flat, and can be tilted, puckered or even three-dimensional. Either may be a saddle. This method missed our own marks against measurements. In r²SCAN+rVV10, dimers' binding on metals had a median error of 47% (0.09 eV; always guessing the measured median gives 34%), too strong in 6 of 14, with the right sign in 10 of 11 changes over 0.1 eV. Lone atoms' binding, nearly all on metals, had a median error of 26% (0.53 eV; always guessing the measured median gives 15%), too strong in 21 of 26, with the right sign in 48 of 62 changes over 0.1 eV. Whether the flat cluster of six is the lower gave the observed wetting in 50 of 59 pairs, and wrongly said 'wets' in 9 and 'does not wet' in 0, while guessing that metals alone are wetted gets 50. No nitride, silica or passivated face was among these. The search can miss a form's lowest cluster, and the slab, its mesh or a sheet's cell can be too small. A search of twice the effort from another seed, on 25 random pairs whose surface mostly stays intact, ended over 0.1 eV lower for 8 of 129 structures and as much higher for 1 (by at most 1.2 eV, or 11% of that one's binding against free atoms). It found 6 forms that the first hadn't, and missed 3. With a denser mesh (and a metal one layer thicker) or a wider sheet, the binding per atom of 12 clusters of four against free atoms moved by at most 0.09 eV (2%). Heaped less flat moved by at most 0.11 eV (10% of its mean size), but for one case whose new search missed the lowest heap, by 2.0 eV."], "members": [{"member": "2 atoms", "note": "Its flat form's atoms differ in height by 1.2 Å, so that form isn't a level layer.", "r²SCAN+rVV10": 0.72, "PBEsol": 0.76, "rev-vdW-DF2": 0.59, "HSE06+D3(BJ)": 0.86}, {"member": "3 atoms", "note": "Its flat form's atoms differ in height by 1.2 Å, so that form isn't a level layer.", "r²SCAN+rVV10": 0.2, "PBEsol": 0.13, "rev-vdW-DF2": 0.16}, {"member": "4 atoms", "note": "Its flat form's atoms differ in height by 1.1 Å, so that form isn't a level layer.", "r²SCAN+rVV10": 0.5, "PBEsol": 0.51, "rev-vdW-DF2": 0.38, "HSE06+D3(BJ)": 0.48}, {"member": "5 atoms", "note": "Its flat form's atoms differ in height by 1.2 Å, so that form isn't a level layer.", "r²SCAN+rVV10": 0.27, "PBEsol": 0.28, "rev-vdW-DF2": 0.27}, {"member": "6 atoms", "note": "Its flat form's atoms differ in height by 1.2 Å, so that form isn't a level layer.", "r²SCAN+rVV10": 0.37, "PBEsol": 0.45, "rev-vdW-DF2": 0.45, "HSE06+D3(BJ)": 0.55}], "agreement": {"margin": 0.05, "all methods": {"on_each_member's_sign": {"agree": 5, "disagree": 0}, "on_each_pair's_order": {"agree": 9, "disagree": 1}}, "PBEsol against r²SCAN+rVV10": {"on_each_member's_sign": {"agree": 5, "disagree": 0}, "on_each_pair's_order": {"agree": 10, "disagree": 0}, "mean_difference": 0.014, "mean_absolute_difference_as_percent_of_the_mean_size": 10.2, "mean_absolute_difference_in_changes_between_members_as_percent_of_their_mean_size": 26.0}, "rev-vdW-DF2 against r²SCAN+rVV10": {"on_each_member's_sign": {"agree": 5, "disagree": 0}, "on_each_pair's_order": {"agree": 9, "disagree": 1}, "mean_difference": -0.042, "mean_absolute_difference_as_percent_of_the_mean_size": 18.0, "mean_absolute_difference_in_changes_between_members_as_percent_of_their_mean_size": 42.5}, "HSE06+D3(BJ) against r²SCAN+rVV10": {"on_each_member's_sign": {"agree": 3, "disagree": 0}, "on_each_pair's_order": {"agree": 2, "disagree": 1}, "mean_difference": 0.1, "mean_absolute_difference_as_percent_of_the_mean_size": 21.4, "mean_absolute_difference_in_changes_between_members_as_percent_of_their_mean_size": 57.1}}}, {"quantity": "binding of the last atom, against a lone adatom, in eV", "methods_and_checks": ["Slab DFT in our DFT code, on the lowest flat and heaped clusters that a search with learned potentials and DFT found. Each semilocal method relaxed those, and any hybrid's or VASP's values are single points. A positive binding is a gain. One that breaks or much stretches a bond of the slab counts as reacted, and is used only where no other was found, or where most clusters react. A cluster is heaped if an atom sits on top of others, or stands over 1.2 Å above one and clearly further from the slab, so an upright one counts. Any other is called flat, and can be tilted, puckered or even three-dimensional. Either may be a saddle. This method missed our own marks against measurements. In r²SCAN+rVV10, dimers' binding on metals had a median error of 47% (0.09 eV; always guessing the measured median gives 34%), too strong in 6 of 14, with the right sign in 10 of 11 changes over 0.1 eV. Lone atoms' binding, nearly all on metals, had a median error of 26% (0.53 eV; always guessing the measured median gives 15%), too strong in 21 of 26, with the right sign in 48 of 62 changes over 0.1 eV. Whether the flat cluster of six is the lower gave the observed wetting in 50 of 59 pairs, and wrongly said 'wets' in 9 and 'does not wet' in 0, while guessing that metals alone are wetted gets 50. No nitride, silica or passivated face was among these. The search can miss a form's lowest cluster, and the slab, its mesh or a sheet's cell can be too small. A search of twice the effort from another seed, on 25 random pairs whose surface mostly stays intact, ended over 0.1 eV lower for 8 of 129 structures and as much higher for 1 (by at most 1.2 eV, or 11% of that one's binding against free atoms). It found 6 forms that the first hadn't, and missed 3. With a denser mesh (and a metal one layer thicker) or a wider sheet, the binding per atom of 12 clusters of four against free atoms moved by at most 0.09 eV (2%). Heaped less flat moved by at most 0.11 eV (10% of its mean size), but for one case whose new search missed the lowest heap, by 2.0 eV."], "members": [{"member": "2 atoms", "note": "Its flat form's atoms differ in height by 1.2 Å, so that form isn't a level layer.", "r²SCAN+rVV10": 1.87, "PBEsol": 2.17, "rev-vdW-DF2": 1.94, "HSE06+D3(BJ)": 2.01}, {"member": "3 atoms", "note": "Its flat form's atoms differ in height by 1.2 Å, so that form isn't a level layer.", "r²SCAN+rVV10": 0.87, "PBEsol": 0.94, "rev-vdW-DF2": 0.82}, {"member": "4 atoms", "note": "Its flat form's atoms differ in height by 1.1 Å, so that form isn't a level layer.", "r²SCAN+rVV10": 1.94, "PBEsol": 2.14, "rev-vdW-DF2": 1.88}, {"member": "5 atoms", "note": "Its flat form's atoms differ in height by 1.2 Å, so that form isn't a level layer.", "r²SCAN+rVV10": 1.26, "PBEsol": 1.28, "rev-vdW-DF2": 1.12}, {"member": "6 atoms", "note": "Its flat form's atoms differ in height by 1.2 Å, so that form isn't a level layer.", "r²SCAN+rVV10": 2.07, "PBEsol": 2.3, "rev-vdW-DF2": 2.09}], "agreement": {"margin": 0.05, "all methods": {"on_each_member's_sign": {"agree": 5, "disagree": 0}, "on_each_pair's_order": {"agree": 9, "disagree": 1}}, "PBEsol against r²SCAN+rVV10": {"on_each_member's_sign": {"agree": 5, "disagree": 0}, "on_each_pair's_order": {"agree": 9, "disagree": 0, "too_close_to_tell": 1}, "mean_difference": 0.164, "mean_absolute_difference_as_percent_of_the_mean_size": 10.2, "mean_absolute_difference_in_changes_between_members_as_percent_of_their_mean_size": 23.4}, "rev-vdW-DF2 against r²SCAN+rVV10": {"on_each_member's_sign": {"agree": 5, "disagree": 0}, "on_each_pair's_order": {"agree": 9, "disagree": 1}, "mean_difference": -0.032, "mean_absolute_difference_as_percent_of_the_mean_size": 4.2, "mean_absolute_difference_in_changes_between_members_as_percent_of_their_mean_size": 16.2}}}, {"quantity": "energy per atom over the bulk metal, in eV", "methods_and_checks": ["Slab DFT in our DFT code, on the lowest flat and heaped clusters that a search with learned potentials and DFT found. Each semilocal method relaxed those, and any hybrid's or VASP's values are single points. A positive binding is a gain. One that breaks or much stretches a bond of the slab counts as reacted, and is used only where no other was found, or where most clusters react. A cluster is heaped if an atom sits on top of others, or stands over 1.2 Å above one and clearly further from the slab, so an upright one counts. Any other is called flat, and can be tilted, puckered or even three-dimensional. Either may be a saddle. This method missed our own marks against measurements. In r²SCAN+rVV10, dimers' binding on metals had a median error of 47% (0.09 eV; always guessing the measured median gives 34%), too strong in 6 of 14, with the right sign in 10 of 11 changes over 0.1 eV. Lone atoms' binding, nearly all on metals, had a median error of 26% (0.53 eV; always guessing the measured median gives 15%), too strong in 21 of 26, with the right sign in 48 of 62 changes over 0.1 eV. Whether the flat cluster of six is the lower gave the observed wetting in 50 of 59 pairs, and wrongly said 'wets' in 9 and 'does not wet' in 0, while guessing that metals alone are wetted gets 50. No nitride, silica or passivated face was among these. The search can miss a form's lowest cluster, and the slab, its mesh or a sheet's cell can be too small. A search of twice the effort from another seed, on 25 random pairs whose surface mostly stays intact, ended over 0.1 eV lower for 8 of 129 structures and as much higher for 1 (by at most 1.2 eV, or 11% of that one's binding against free atoms). It found 6 forms that the first hadn't, and missed 3. With a denser mesh (and a metal one layer thicker) or a wider sheet, the binding per atom of 12 clusters of four against free atoms moved by at most 0.09 eV (2%). Heaped less flat moved by at most 0.11 eV (10% of its mean size), but for one case whose new search missed the lowest heap, by 2.0 eV."], "members": [{"member": "2 atoms", "note": "Its flat form's atoms differ in height by 1.2 Å, so that form isn't a level layer.", "r²SCAN+rVV10": 1.35, "PBEsol": 1.33, "rev-vdW-DF2": 1.14}, {"member": "3 atoms", "note": "Its flat form's atoms differ in height by 1.2 Å, so that form isn't a level layer.", "r²SCAN+rVV10": 1.37, "PBEsol": 1.38, "rev-vdW-DF2": 1.19}, {"member": "4 atoms", "note": "Its flat form's atoms differ in height by 1.1 Å, so that form isn't a level layer.", "r²SCAN+rVV10": 1.12, "PBEsol": 1.1, "rev-vdW-DF2": 0.95}, {"member": "5 atoms", "note": "Its flat form's atoms differ in height by 1.2 Å, so that form isn't a level layer.", "r²SCAN+rVV10": 1.1, "PBEsol": 1.11, "rev-vdW-DF2": 0.96}, {"member": "6 atoms", "note": "Its flat form's atoms differ in height by 1.2 Å, so that form isn't a level layer.", "r²SCAN+rVV10": 0.95, "PBEsol": 0.94, "rev-vdW-DF2": 0.8}], "agreement": {"margin": 0.04, "all methods": {"on_each_member's_sign": {"agree": 5, "disagree": 0}, "on_each_pair's_order": {"agree": 8, "disagree": 0, "too_close_to_tell": 2}}, "PBEsol against r²SCAN+rVV10": {"on_each_member's_sign": {"agree": 5, "disagree": 0}, "on_each_pair's_order": {"agree": 8, "disagree": 0, "too_close_to_tell": 2}, "mean_difference": -0.006, "mean_absolute_difference_as_percent_of_the_mean_size": 1.2, "mean_absolute_difference_in_changes_between_members_as_percent_of_their_mean_size": 8.3}, "rev-vdW-DF2 against r²SCAN+rVV10": {"on_each_member's_sign": {"agree": 5, "disagree": 0}, "on_each_pair's_order": {"agree": 8, "disagree": 0, "too_close_to_tell": 2}, "mean_difference": -0.17, "mean_absolute_difference_as_percent_of_the_mean_size": 14.4, "mean_absolute_difference_in_changes_between_members_as_percent_of_their_mean_size": 15.6}}}]}